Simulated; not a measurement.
{"formula": "Li2B2S7", "space_group": "C2/c", "property": "effective masses", "method": {"name": "r²SCAN without spin–orbit coupling or phonons, as the bare bands' conductivity masses, averaged over each edge's carriers at 300 K", "program": "The DFT code and BoltzTraP2 26.3.1", "known_error": "In our tests against HSE06 with spin–orbit coupling, r²SCAN's mean masses were 8% off for the electrons of 12 semiconductors and 13% off for the holes of nine, which were mostly too light."}, "notes": ["A carrier's mass is the harmonic mean over directions.", "The distance to the next band is the least at one k-point, among the states within 0.1 eV of the edge.", "Coordinates of k are in the reciprocal axes of the conventional cell.", "The remaining notes are on the crystal's structure and ground state.", "The gap in r²SCAN is typically 20 to 30% too narrow, by our tests."], "structure": {"cell": {"a": 13.442, "b": 6.164, "c": 11.885, "beta": 121}, "sites": [["Li", "8f", 0.1239, 0.2317, 0.1197], ["B", "8f", 0.1193, 0.1872, 0.3579], ["S", "4e", 0, 0.9852, 0.25], ["S", "8f", 0.087, 0.4675, 0.2805], ["S", "8f", 0.1189, 0.1742, 0.5187], ["S", "8f", 0.243, 0.4076, 0.6384]], "relaxed_in": "r²SCAN", "starting_structure": "a guess, made by putting other elements into another crystal's structure, and relaxing or resizing it with learned potentials"}, "values": {"electron_mass_mₑ": 0.87, "electron_masses_by_direction_mₑ": {"at 10° from the normal to the bc plane": 0.37, "at 10° from c": 1.7, "along b": 5.4}, "electron_density_of_states_mass_mₑ": 2.2, "effective_density_of_conduction_states_at_300_K_per_cm3": 8.3e+19, "conduction_bottom_at": "near k = (0, 0.58, 0)", "distance_to_the_next_conduction_band_eV": 0.23, "hole_mass_mₑ": 2.3, "hole_masses_by_direction_mₑ": {"along b": 1.4, "at 7° from a": 2.4, "at 7° from the normal to the ab plane": 5.7}, "hole_density_of_states_mass_mₑ": 3.3, "effective_density_of_valence_states_at_300_K_per_cm3": 1.5e+20, "valence_top_at": "near k = (0.37, 0, −0.66)", "distance_to_the_next_valence_band_eV": 0.0}, "ground_state": {"method": "r²SCAN", "program": "dft", "energy_above_hull_meV_per_atom": 55, "magnetic_order": "none"}, "run_times": {"this_property": ["r²SCAN single point with band energies, 6 runs (22 atoms, 24 k-points): from 9 s (bands at 46 k-points) to 28 s (bands at 320 k-points) on 16 vCPUs (Intel Xeon), summing to 1.9 min.", "r²SCAN single point with band energies (22 atoms, 24 k-points, bands at 2 k-points): 18 s on 4 vCPUs (Intel Xeon).", "BoltzTraP2, band interpolation and Boltzmann transport (22 atoms, 6 bands, 628 irreducible k-points): 22 s on 4 vCPUs (AMD EPYC).", "Together these used 33 vCPU-minutes."]}}